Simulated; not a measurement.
{"formula": "Ca3AgSi3", "space_group": "C2/m", "property": "plasma frequency and Fermi velocity", "method": {"name": "r²SCAN", "program": "The DFT code and BoltzTraP2 26.3.1", "known_error": "In our tests on 28 metals, its plasma frequencies missed the measured ones by 13% in the median and were mostly too high, most of all in the magnets Fe and FeSn, at 1.7 and 2.6 times the measured."}, "notes": ["BoltzTraP2 interpolated the bands from 551 irreducible k-points. The sums over the Fermi surface are at 300 K, without spin–orbit coupling. The plasma frequency is Drude's, unscreened. All electrons are taken to have one mean free path λ, which isn't calculated. Correlations that make electrons heavier are left out."], "structure": {"cell": {"a": 10.672, "b": 4.469, "c": 14.182, "beta": 110.91}, "sites": [["Ca", "4i", 0.0431, 0, 0.3805], ["Ca", "4i", 0.1025, 0, 0.9231], ["Ca", "4i", 0.2459, 0, 0.2252], ["Ag", "4i", 0.2467, 0, 0.6064], ["Si", "4i", 0.3828, 0, 0.4572], ["Si", "4i", 0.3995, 0, 0.9254], ["Si", "4i", 0.46, 0, 0.7758]], "relaxed_in": "r²SCAN", "starting_structure": "a guess, made by putting other elements into another crystal's structure, and relaxing or resizing it with learned potentials"}, "values": {"plasma_frequency_eV": 2.54, "rms_fermi_velocity_1e5_m_per_s": 5.18, "resistivity_times_mean_free_path_1e-16_ohm_m2": 40.9, "lowest_plasma_frequency_eV": 1.2, "highest_plasma_frequency_eV": 3.42, "resistivity_times_mean_free_path_along_best_axis_1e-16_ohm_m2": 24.1, "resistivity_times_mean_free_path_along_worst_axis_1e-16_ohm_m2": 185}, "ground_state": {"method": "r²SCAN", "program": "dft", "energy_above_hull_meV_per_atom": 0, "magnetic_order": "none"}, "notes_on_the_results": {"notes": ["The plasma frequency is 3.42 eV along b, 2.51 at 5° from a and 1.20 at 5° from the normal to the ab plane, with a root mean square of 2.54. On their own k-mesh, these sums have 0.21 states per eV and atom at the Fermi level.", "The resistivity times λ is 24.1 × 10⁻¹⁶ Ω m² along b, 38.0 at 3° from a and 185 at 3° from the normal to the ab plane, with a harmonic mean of 40.9."]}, "run_times": {"this_property": ["r²SCAN single point with band energies, 5 runs (14 atoms, 144 k-points): from 11 s (bands at 82 k-points) to 33 s (bands at 551 k-points) on 16 vCPUs (AMD EPYC), summing to 1.9 min.", "BoltzTraP2, band interpolation and Boltzmann transport, 3 runs (14 atoms, 5 bands): from 3 s (82 irreducible k-points) to 4 s (551 irreducible k-points) on 4 vCPUs (AMD EPYC), summing to 10 s.", "Together these used 31 vCPU-minutes."]}}